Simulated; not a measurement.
{"reaction": "Zr(N(CH3)2)4 + Si(NH2)4 → Zr(N(CH3)2)3(NH2) + Si(NH2)3(N(CH3)2)", "site": "Si(NH2)4 stands for an amino group. The surface is silicon nitride.", "what": "Exchange. It breaks Zr–N and Si–N, and makes Zr–N and Si–N.", "about": "In area-selective deposition, unwanted growth often starts at a few sites or flaws of the surface that should stay bare. This is one first reaction at such a site, of a precursor, a fragment of one, an inhibitor, a co-reactant or a by-product. The second reactant is a small molecule that stands for one site of a surface, and its other groups only cap the bonds that would go on into the solid. It's free in the gas, so it lacks the solid's stiffness, crowding and neighbouring sites, and a cap that bends round and binds can set a value or a trend. Each molecule is taken as a monomer, though some dimerise, as many of Al's do. The entropies and rates are those of two free molecules, so they don't give a chance of sticking to a surface. The reaction was listed by rule, so the same pair may react faster in another way, and its molecules may never have been made. A complex may be held by a cap, and needn't be the lowest. Formulas show which atoms were joined at the start, and no multiple bonds.", "method": {"program": "PySCF 2.15.1, in Gaussian basis sets with density fitting. Elements beyond Kr have scalar-relativistic core potentials, and lighter ones no relativity.", "search": "The learned potential OrbMol-v2 searched each molecule's shapes, conformers and spins. It sought the path from random guesses with the bonds half made, and by drawing the free molecules together, and followed each saddle down on both sides. Isomers of one complex are taken to interconvert freely.", "structures": "The lowest few forms of each molecule and the lowest path's saddles were relaxed in ωB97X-D3(BJ), in def2-TZVP with def2-SVP on C and H. So were that path's intermediates, and the reactants' complex and the deepest one where the potential binds them by over 34 kJ/mol, in one whole spin. That functional also gave the harmonic vibrations (by finite differences), the dipoles, the Mayer bond orders and the Hirshfeld charges, whose free atoms are spherical, spin-restricted Hartree–Fock ones.", "energies": "Single points on those structures in def2-TZVPD, with no counterpoise correction. ωB97M-V is the main method, and each molecule has the spin that is lowest in it. Open shells are unrestricted, and so is a singlet saddle, pair's complex or molecule with a partly filled d shell, where ωB97X-D3(BJ) finds that lower. Those states were tested for stability only in that functional, from which the others start. The d⁰ molecules of Cr, Ru and Os were tested too, unless a doubt says otherwise, but are taken as open shells only where all four functionals prefer that by 8 kJ/mol or more, since exact exchange favours it. Other singlet molecules are restricted and untested. r²SCAN has no exact exchange, and usually puts barriers too low. Spin–orbit coupling is left out, but for the levels of free O, OH and halogen atoms, which are from separate first-order PBE0 runs in our DFT code.", "thermal_terms": "Ideal gases at 1 bar, of rigid rotors with unscaled harmonic vibrations, each in one conformer. The entropy of modes under about 100 cm⁻¹ is damped by Grimme's formula. All the methods share these terms."}, "known_errors": ["Against measurements on small molecules, ωB97M-V missed three of our five marks. Its reaction enthalpies are off by 7 kJ/mol on average (8%) in 27 cases with no transition metal, which passed, and by 20 (24%) in 14 with one, which missed. Its 16 rates of abstraction are off threefold on average, which passed. Its 12 other rates are off twentyfold, and their changes between like cases by 106%, which missed. The worst are its only two of transition metals: Ti(NMe2)4 with NH3 is ten million times too slow, for no known reason, and Fe(CO)4 with H2, which changes spin, 20,000 times too fast. Its 20 activation energies are off by 7 kJ/mol (42%), which missed. In that order CCSD(T), which lacks that Ti case, is off by 6%, 16%, elevenfold, eightfold and 21%. Four more cases have no calculated rate. Nearly all the rates are of silanes and germanes, and none is of Mo, W, Ru, Rh or Ir, nor of an exchange between centres, a silylation, an addition to an oxo or a transfer of O.", "In 47 random cases with a rate, most of them small, a separate search from other random starts gave one over ten times higher in 1 (2%), by 300,000 times, and over ten times lower in 2.", "DFT refines only the potential's lowest saddle for a stage, unless that fails. ", "No site's model was checked against a measurement on a surface. So a small difference between two sites may be chance."], "molecules": {"Zr(N(CH3)2)4": {"spin": "singlet", "reacting_bonds": ["Zr–N 2.05 Å, order 0.90"], "charges_e": ["Zr +0.67"], "dipole_D": 0.02, "symmetry_number": 2}, "Si(NH2)4": {"spin": "singlet", "reacting_bonds": ["Si–N 1.72 Å, order 1.18"], "charges_e": ["Si +0.46"], "dipole_D": 0.01, "symmetry_number": 4}, "Zr(N(CH3)2)3(NH2)": {"spin": "singlet", "reacting_bonds": ["Zr–N 2.08 Å, order 0.98"], "charges_e": ["Zr +0.68"], "dipole_D": 0.41, "symmetry_number": 1}, "Si(NH2)3(N(CH3)2)": {"spin": "singlet", "reacting_bonds": ["Si–N 1.72 Å, order 1.11"], "charges_e": ["Si +0.47"], "dipole_D": 0.53, "symmetry_number": 1}}, "reaction_enthalpy_at_298_K_kJ_mol": {"ωB97M-V": 6.9, "PW6B95-D3(BJ)": 9.8, "PBE0-D3(BJ)": 10.3, "r²SCAN-D4": 10.8, "range": "3.9 kJ/mol, 41% of their mean size", "signs": "agree"}, "of_which_zero_point_kJ_mol": -0.8, "reaction_entropy_at_298_K_J_mol_K": 27.3, "ωB97M-V_reaction_free_energy_at_1_bar_kJ_mol": {"100 °C": -3.6, "200 °C": -6.8, "300 °C": -10.2, "400 °C": -13.7}, "paths": [{"whole_spin": "singlet", "tries": 296, "path": "The lowest found, which DFT didn't confirm whole, so it has no rate. A lower one may exist.", "stages": [{"no_saddle_in_DFT": "The potential has one between the reactants' complex and an intermediate with both the old and the new bonds. Its run crashed, or ran out of time or memory."}, {"no_saddle_in_DFT": "The potential has one between an intermediate with both the old and the new bonds and the products' complex. Its run crashed, or ran out of time or memory."}], "lowest_complexes_found": [{"what": "an intermediate with both the old and the new bonds", "enthalpy_over_the_free_reactants_at_298_K_kJ_mol": {"ωB97M-V": -73.3, "PW6B95-D3(BJ)": -77.8, "PBE0-D3(BJ)": -64.0, "r²SCAN-D4": -56.1, "range": "21.7 kJ/mol, 32% of their mean size", "signs": "agree"}, "entropy_at_298_K_J_mol_K": -238.9, "parting": ["Zr–N 2.34 Å, order 0.40", "Si–N 1.80 Å, order 0.98"], "forming": ["Zr–N 2.43 Å, order 0.37", "Si–N 2.00 Å, order 0.70"], "other_bonds_between_the_two": ["Zr–N 2.43 Å, order 0.37"], "charge_on_the_first_reactants_atoms_e": -0.04}]}], "run_times": ["search over shapes, conformers and spins, with the learned potential OrbMol-v2, 2 runs (31 to 37 atoms): 132 to 177 s each on 16 vCPUs (AMD EPYC).", "ωB97X-D3(BJ) relaxations and vibrations, and single points in four functionals, in PySCF, 2 runs (31 to 37 atoms): 2,922 to 5,723 s each on 16 vCPUs (AMD EPYC).", "search over shapes, conformers and spins, with the learned potential OrbMol-v2, 2 runs (13 to 19 atoms): 44 to 67 s each on 4 vCPUs (AMD EPYC).", "ωB97X-D3(BJ) relaxations and vibrations, and single points in four functionals, in PySCF, 2 runs (13 to 19 atoms): 249 to 591 s each on 8 vCPUs (AMD EPYC).", "search for a reaction's path, with the learned potential OrbMol-v2 (50 atoms): 5,193 s on 16 vCPUs (AMD EPYC).", "a saddle search in PySCF, with no result as it passed its time limit, 2 runs: 60,004 s each on 32 vCPUs (AMD EPYC, Intel Xeon).", "a saddle search in PySCF, with no result as it passed its time limit, 2 runs: 60,004 s each on 60 vCPUs (Intel Xeon).", "ωB97X-D3(BJ) relaxation of a complex, its vibrations, and single points in four functionals, in PySCF, 2 runs (50 atoms): 18,664 to 23,513 s each on 32 vCPUs (AMD EPYC).", "search for a reaction's path, with the learned potential OrbMol-v2 (50 atoms): 3,625 s on 32 vCPUs (AMD EPYC)."]}